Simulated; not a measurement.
{"reaction": "WH2Cp2 + HCOOH → WH2(HCOO)Cp + CpH", "what": "Protolysis in the gas: the HCOO of HCOOH takes the place of Cp on W, and that leaves with its H.", "abbreviations": {"CpH": "cyclopentadiene, C5H6", "Cp": "cyclopentadienyl, C5H5", "HCOO": "formate"}, "about": "One reaction of two uncharged molecules in the gas. The first is a precursor for atomic layer or chemical vapour deposition, a fragment of one or the product of its earlier exchanges, and the other a co-reactant, etchant, by-product or radical that it may meet. Such reactions run where doses overlap, and are only analogues of those on a surface. The reaction was listed by rule, so the same pair may react faster in another way, and its molecules may never have been made. Each is taken as a monomer, though some, such as BH3 and many of Al's, dimerise. Formulas show which atoms are joined, and no multiple bonds.", "method": {"program": "PySCF 2.15.1, in Gaussian basis sets with density fitting. Elements beyond Kr have scalar-relativistic core potentials, and lighter ones no relativity.", "search": "The learned potential OrbMol-v2 searched each molecule's shapes, conformers and spins. It sought the path from random guesses with the bonds half made, and by drawing the free molecules together, and followed each saddle down on both sides. Isomers of one complex are taken to interconvert freely.", "structures": "The lowest few forms of each molecule and the lowest path's saddles were relaxed in ωB97X-D3(BJ), in def2-TZVP with def2-SVP on C and H. So were that path's intermediates, and the reactants' complex and the deepest one where the potential binds them by over 34 kJ/mol, in one whole spin. That functional also gave the harmonic vibrations (by finite differences), the dipoles, the Mayer bond orders and the Hirshfeld charges, whose free atoms are spherical, spin-restricted Hartree–Fock ones.", "energies": "Single points on those structures in def2-TZVPD, with no counterpoise correction. ωB97M-V is the main method, and each molecule has the spin that is lowest in it. Open shells are unrestricted, and so is a singlet saddle, pair's complex or molecule with a partly filled d shell, where ωB97X-D3(BJ) finds that lower. Those states were tested for stability only in that functional, from which the others start. The d⁰ molecules of Cr, Ru and Os were tested too, unless a doubt says otherwise, but are taken as open shells only where all four functionals prefer that by 8 kJ/mol or more, since exact exchange favours it. Other singlet molecules are restricted and untested. r²SCAN has no exact exchange, and usually puts barriers too low. Spin–orbit coupling is left out, but for the levels of free O, OH and halogen atoms, which are from separate first-order PBE0 runs in our DFT code.", "thermal_terms": "Ideal gases at 1 bar, of rigid rotors with unscaled harmonic vibrations, each in one conformer. The entropy of modes under about 100 cm⁻¹ is damped by Grimme's formula. All the methods share these terms.", "rates": "Transition-state theory from the free reactants over each saddle, with Eckart's tunnelling. That is in series with their meeting, as hard spheres 5 Å across, and with the products' parting, by detailed balance with such a meeting (or for a single product, with its falling apart at kT/h). They're forward rates, in the limit of high pressure, with any complex in a steady state. An error of 10 kJ/mol changes one eightfold at 300 °C. The shared entropies' error can be tenfold too, and isn't in the spread."}, "known_errors": ["Against measurements on small molecules, ωB97M-V missed three of our five marks. Its reaction enthalpies are off by 7 kJ/mol on average (8%) in 27 cases with no transition metal, which passed, and by 20 (24%) in 14 with one, which missed. Its 16 rates of abstraction are off threefold on average, which passed. Its 12 other rates are off twentyfold, and their changes between like cases by 106%, which missed. The worst are its only two of transition metals: Ti(NMe2)4 with NH3 is ten million times too slow, for no known reason, and Fe(CO)4 with H2, which changes spin, 20,000 times too fast. Its 20 activation energies are off by 7 kJ/mol (42%), which missed. In that order CCSD(T), which lacks that Ti case, is off by 6%, 16%, elevenfold, eightfold and 21%. Four more cases have no calculated rate. Nearly all the rates are of silanes and germanes, and none is of Mo, W, Ru, Rh or Ir, nor of an exchange between centres, a silylation, an addition to an oxo or a transfer of O.", "In 47 random cases with a rate, most of them small, a separate search from other random starts gave one over ten times higher in 1 (2%), by 300,000 times, and over ten times lower in 2.", "DFT refines only the potential's lowest saddle for a stage, unless that fails. "], "molecules": {"WH2Cp2": {"spin": "singlet", "reacting_bonds": ["W–C 2.22 Å, order 0.55; summed over that group's 5 donor atoms, 2.46"], "charges_e": ["W +0.17"], "dipole_D": 1.55, "symmetry_number": 2}, "HCOOH": {"spin": "singlet", "reacting_bonds": ["H–O 0.97 Å, order 0.95"], "dipole_D": 1.52, "symmetry_number": 1}, "WH2(HCOO)Cp": {"spin": "singlet", "other_spins_over_it_kJ_mol": {"triplet": {"ωB97M-V": 16.1, "PW6B95-D3(BJ)": 29.5, "PBE0-D3(BJ)": 19.7, "r²SCAN-D4": 16.2}}, "reacting_bonds": ["W–O 2.08 Å, order 0.64; summed over that group's 2 donor atoms, 0.99"], "charges_e": ["W +0.33"], "dipole_D": 1.8, "symmetry_number": 1}, "CpH": {"spin": "singlet", "reacting_bonds": ["H–C 1.11 Å, order 0.92"], "dipole_D": 0.49, "symmetry_number": 2}}, "reaction_enthalpy_at_298_K_kJ_mol": {"ωB97M-V": 139.4, "PW6B95-D3(BJ)": 149.9, "PBE0-D3(BJ)": 152.8, "r²SCAN-D4": 131.6, "range": "21.2 kJ/mol, 15% of their mean size", "signs": "agree"}, "of_which_zero_point_kJ_mol": -7.2, "reaction_entropy_at_298_K_J_mol_K": 31.4, "ωB97M-V_reaction_free_energy_at_1_bar_kJ_mol": {"100 °C": 127.7, "200 °C": 124.6, "300 °C": 121.5, "400 °C": 118.4}, "paths": [{"whole_spin": "singlet", "tries": 160, "path": "The lowest found. A lower one may exist.", "stages": [{"imaginary_mode_cm-1": "262i", "enthalpy_over_the_free_reactants_at_298_K_kJ_mol": {"ωB97M-V": 134.7, "PW6B95-D3(BJ)": 125.9, "PBE0-D3(BJ)": 127.0, "r²SCAN-D4": 114.0, "range": "20.7 kJ/mol, 17% of their mean size", "signs": "agree"}, "of_which_zero_point_kJ_mol": 1.7, "entropy_at_298_K_J_mol_K": -166.5, "parting": ["W–C 2.19 Å, order 0.75; summed over that group's 5 donor atoms, 2.52", "H–O 1.96 Å, order 0.00"], "forming": ["W–O 2.95 Å, order 0.20; summed over that group's 2 donor atoms, 0.23", "H–C 1.13 Å, order 0.84"], "other_bonds_between_the_two": ["W–H 2.35 Å, order 0.14"], "charge_on_the_first_reactants_atoms_e": 0.51, "structure_Å": "W 0.00 0.00 0.00; C 1.72 1.37 -0.62; H 2.42 1.78 0.11; C 0.52 1.99 -1.06; H 0.14 2.95 -0.74; C -0.07 1.14 -2.04; H -1.01 1.33 -2.56; C 0.77 0.01 -2.22; H 0.56 -0.85 -2.85; C 1.87 0.13 -1.33; H 2.64 -0.63 -1.20; C 1.07 -1.41 1.29; H 1.94 -1.95 0.91; C 1.07 -0.18 2.01; H 1.95 0.41 2.27; C -0.27 0.16 2.33; H -0.57 1.06 2.86; C -1.13 -0.81 1.78; H -2.21 -0.80 1.88; C -0.33 -2.00 1.30; H -0.46 -2.96 1.83; H -0.75 1.37 0.60; H -1.63 -0.13 -0.51; O 2.68 -2.81 -0.94; C 1.58 -3.19 -1.40; H 1.55 -4.19 -1.91; O 0.47 -2.57 -1.37; H -0.61 -2.25 0.24"}], "lowest_complexes_found": [{"what": "the reactants' complex", "enthalpy_over_the_free_reactants_at_298_K_kJ_mol": {"ωB97M-V": -40.8, "PW6B95-D3(BJ)": -38.7, "PBE0-D3(BJ)": -42.2, "r²SCAN-D4": -40.5, "range": "3.5 kJ/mol, 9% of their mean size", "signs": "agree"}, "entropy_at_298_K_J_mol_K": -150.8, "parting": ["W–C 2.23 Å, order 0.54; summed over that group's 5 donor atoms, 2.50", "H–O 1.00 Å, order 0.88"], "forming": ["W–O 3.68 Å, order 0.00", "H–C 2.74 Å, order 0.00"], "charge_on_the_first_reactants_atoms_e": 0.08}]}], "rates": {"°C": [100, 200, 300, 400], "log10_rate_constant_cm3_per_molecule_and_s": {"ωB97M-V": [-34.0, -29.9, -27.2, -25.2], "PW6B95-D3(BJ)": [-32.8, -28.9, -26.4, -24.5], "PBE0-D3(BJ)": [-32.9, -29.0, -26.5, -24.6], "r²SCAN-D4": [-31.1, -27.6, -25.3, -23.6], "range": [2.9, 2.3, 1.9, 1.6]}, "ωB97M-V_log10_chance_per_collision": [-24.6, -20.5, -17.8, -15.9], "ωB97M-V_limited_at_300_°C_by": "a saddle", "ωB97M-V_tunnelling_factor_at_the_highest_saddle": [1.0, 1.0, 1.0, 1.0]}, "run_times": ["search over shapes, conformers and spins, with the learned potential OrbMol-v2, 4 runs (5 to 23 atoms): 20 to 240 s each on 4 vCPUs (AMD EPYC).", "ωB97X-D3(BJ) relaxations and vibrations, and single points in four functionals, in PySCF, 2 runs (17 to 23 atoms): 2,770 to 3,552 s each on 8 vCPUs (Intel Xeon).", "ωB97X-D3(BJ) relaxations and vibrations, and single points in four functionals, in PySCF, 2 runs (5 to 11 atoms): 63 to 154 s each on 4 vCPUs (AMD EPYC).", "search for a reaction's path, with the learned potential OrbMol-v2, 2 runs (28 atoms): 2,034 to 2,235 s each on 16 vCPUs (AMD EPYC).", "ωB97X-D3(BJ) saddle search and vibrations, and single points in four functionals, in PySCF (28 atoms): 2,935 s on 16 vCPUs (AMD EPYC).", "ωB97X-D3(BJ) relaxation of a complex, its vibrations, and single points in four functionals, in PySCF (28 atoms): 3,621 s on 16 vCPUs (Intel Xeon)."]}